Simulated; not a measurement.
{"material": "P6₃/mcm Hf₅Ge₃(10-11) on Pnma BaCu₂S₂(001)", "family": "metals on semiconductors and insulators", "design": {"substrate": "BaCu2S2", "film": "Hf5Ge3", "fit": 1}, "method": "One abrupt interface between two stoichiometric slabs in vacuum, at 0 K, with the film strained to the substrate. Indices are on the axes of each space group's standard setting. Each crystal was relaxed beforehand in r²SCAN+rVV10 in VASP. The learned potential PET-MAD ranked its faces and endings, and with D3 chose the arrangement, and but for magnetic metals and some other magnets set the film's thinning and inner displacements and each slab's far face, which DFT holds as they are. r²SCAN+rVV10 in our DFT code (PAW, 480 eV, dipole correction) relaxed up to 6 Å on each side of the interface, and the same atoms of each slab alone, for up to three pairs of endings. The values are those of the pair with the highest work of separation less the cost of its two cuts, which is the potential's less what the bare slabs gain in DFT. Band edges are those of the unstrained bulk crystals in HSE06, plus any spin–orbit shift from r²SCAN in VASP, lined up by the atoms' potentials in each slab's middle, and followed to the interface along any field there.", "check_against_measurements": {"summary": "The barriers were compared with published measurements on 249 pairs, whatever face was measured and with a pair's two barriers related by its measured gap, and were 0.45 eV off for electrons and 0.53 for holes (root mean square), with the largest misses on wide gaps. Their differences between two substrates under one metal beat predicting none, though for electrons only narrowly without the gaps of over 5 eV, but those between two metals on one substrate didn't: they were 0.44 eV off against 0.38, though 70% of those measured at 0.2 eV or more had the right sign. The works were compared with those of 62 pairs, mostly from liquid drops on ceramics or glass and then raised by 28% (the median by which the solid metals' calculated surface energies exceed their liquids' measured surface tensions), and were 0.76 J/m² too high on average, most of all on nitrides, SiC and diamond, and their differences were worse than predicting none (1.04 against 0.54 J/m²). The dipole is unchecked. Where two metals' barriers were calculated to differ by 0.65 eV or more, the measured difference was typically a third of that, so a ranking of metals is the calculation's, and may not hold in real contacts. The 25 electron barriers that were calculated at 0.6 eV or less, with 1.5 eV or more for holes, were 0.5 eV too low on average. About a fifth of the library was added after this comparison: most of its magnets, ordered alloys and semimetals, every crystal of over 24 atoms, and those with Pr, Nd or a noble gas. Eleven electron barriers with those metals, seven of them Cr's, were then 0.77 eV off, or 0.43 without Cr on BN, which was 2.2 eV too low. Three more were stopped unfinished.", "properties": {"electron barrier": {"bar": "missed, with an error in a change of substrate of 0.63 eV, against a bar of 0.40 and 1.31 for predicting no change", "least_change_taken_as_resolved": "0.65 eV"}, "hole barrier": {"bar": "missed, with an error in a change of substrate of 0.80 eV, against a bar of 0.40 and 1.71 for predicting no change", "least_change_taken_as_resolved": "0.8 eV"}}, "failed": {"a barrier's change between two metals on one substrate": "an error of 0.44 eV, against a bar of 0.40 and 0.38 for predicting no change", "work of separation": "an error in a change of 1.04 J/m², against a bar of 0.45 and 0.54 for predicting no change"}}, "known_limit": "Against measurements of liquid metals on crystals with a gap, this method's works of separation did worse than predicting no change. They are those of ideal, clean faces, and can be many times the measured ones, above all on diamond, SiC and nitrides.", "warnings": ["Nothing tests how far the two crystals would react in time, or whether this interface could be grown. Other faces, endings or oxygen contents can give very different values."], "caution": "Some of these results are doubtful; see the notes after them.", "substrate": {"formula": "BaCu2S2", "space_group": "Pnma", "lattice_lengths_A": [9.189, 4.003, 10.32], "face": "(001)", "cells_in_the_ending": 1, "outer_planes_before_relaxing": "Cu, CuS at 0.7 Å, CuS at 1.6 Å, Cu at 2.3 Å", "on_the_relaxed_bare_face": "each element's outermost atom lies at a depth of 0.0 Å for S, 0.1 Å for Cu and 2.9 Å for Ba", "hse06_gap_eV": 2.03, "r2scan_rvv10_gap_without_spin_orbit_coupling_eV": 1.29, "spin_orbit_coupling_included": true, "bare_ionisation_energy_eV": 5.82, "bare_electron_affinity_eV": 3.79}, "film": {"formula": "Hf5Ge3", "space_group": "P6_3/mcm", "lattice_lengths_A": [7.929, 7.929, 5.502], "face": "(10-11)", "cells_in_the_ending": 1, "outer_planes_before_relaxing": "Hf₂, HfGe at 0.7 Å, HfGe at 1.1 Å, HfGe at 1.5 Å", "on_the_relaxed_bare_face": "each element's outermost atom lies at a depth of 0.0 Å for Hf and 0.2 Å for Ge", "note": "The lattice lengths are the unstrained crystal's, and the bare levels the strained film's.", "bare_work_function_eV": 3.68}, "fit": "1 cell of Hf₅Ge₃(10-11) on 2 of BaCu₂S₂(001), with [1-210] along [010], in 73.6 Å² and 148 atoms; the film is strained by +4.4% and +1.0% in the plane and −2.1% along its normal", "values": {"electron_barrier_eV": 1.49, "hole_barrier_eV": 0.54, "work_of_separation_J_per_m2": 3.27, "shortest_distance_across_A": 2.37, "interface_dipole_eV": -1.6}, "standard_errors": {"work_of_separation_J_per_m2": 0.11, "electron_barrier_eV": 0.41, "hole_barrier_eV": 0.41, "interface_dipole_eV": 0.47, "shortest_distance_across_A": 0.02}, "definitions": {"electron_barrier_eV": "The substrate's conduction edge less the Fermi level.", "hole_barrier_eV": "The Fermi level less the substrate's valence edge.", "work_of_separation_J_per_m2": "The energy to part the interface into two relaxed slabs, with the film still strained.", "shortest_distance_across_A": "The shortest distance between an atom of the substrate and one of the film.", "interface_dipole_eV": "How far joining raises the film's levels against the substrate's, from where a common vacuum level puts them.", "standard_errors": "Rough allowances for tied endings, a field in a slab, charge in r²SCAN's bands or a semimetal's gap on the k-mesh. They aren't statistical, and leave out the method's own error."}, "search": ["the learned potential PET-MAD, with D3's dispersion, relaxed 126 placings of 9 pairs of endings, and has a work of separation of 3.30 J/m² for this one", "BaCu₂S₂ ends, before relaxing and in one cell of its face, in Cu, CuS at 0.7 Å, CuS at 1.6 Å, Cu at 2.3 Å", "Hf₅Ge₃ ends, before relaxing and in one cell of its face, in Hf₂, HfGe at 0.7 Å, HfGe at 1.1 Å, HfGe at 1.5 Å"], "other_endings": ["in the same DFT with Hf₅Ge₃ ending in Hf, HfGe at 0.6 Å, HfGe at 1.1 Å, HfGe at 1.5 Å (the cut goes through a plane of Hf₂, and leaves it partly filled, with Hf), which ranks 0.25 J/m² behind: electron barrier 0.78 eV, hole barrier 1.25 eV, dipole −0.75 eV and work of separation 3.05 J/m², with a bare work function of 3.82 eV for Hf₅Ge₃ and Ge–Cu nearest across (its joined cell's furthest atom, of Cu, moved 4.20 Å; less sure, for a rearranged joined cell, a rearranged bare slab and the start of a reaction or of mixing)", "in the same DFT with Hf₅Ge₃ ending in HfGe, HfGe at 0.5 Å, HfGe at 0.9 Å, Hf₂ at 1.5 Å, which ranks 0.73 J/m² behind: electron barrier 1.25 eV, hole barrier 0.79 eV, dipole −1.22 eV and work of separation 2.54 J/m², with a bare work function of 3.82 eV for Hf₅Ge₃ and Ge–Cu nearest across (its joined cell's furthest atom, of Cu, moved 1.89 Å; less sure, for a rearranged joined cell, a rearranged bare slab and the start of a reaction or of mixing)", "another pair of endings ties with the first, in this ranking or in the potential's alone, so its values could have come first"], "bonding": "shortest distance across 2.37 Å (Hf–S, the film's atom first); contacts within 1.17 times their covalent radii and 0.7 Å of both atoms' shortest: Hf–S 8.2 per nm² at 2.37–2.68 Å, Ge–Cu 6.8 per nm² at 2.49–2.67 Å, Hf–Cu 24.5 per nm² at 2.67–2.98 Å", "structure": {"cell_A": [[-8.006, 0.0, 0.0], [-4.003, -9.189, 0.0], [0.0, 0.0, 51.2]], "symbols": "S Ba Ba S Cu Cu S S Cu Cu S Ba Ba S Cu Cu S S Cu Cu S Ba Ba S Cu Cu S S Cu Cu S Ba Ba S Cu Cu S S Cu Cu S Ba Ba S Cu Cu S S Cu Cu S Ba Ba S Cu Cu S S Cu Cu S Ba Ba S Cu Cu S S Cu Cu S Ba Ba S Cu Cu S S Cu Cu S Ba Ba S Cu Cu S S Cu Cu S Ba Ba S Cu Cu S S Cu Cu Ge Hf Hf Ge Hf Ge Hf Hf Ge Hf Hf Ge Hf Ge Hf Hf Ge Hf Hf Ge Hf Ge Hf Hf Ge Hf Hf Ge Hf Ge Hf Hf Ge Hf Hf Ge Hf Ge Hf Hf Ge Hf Hf Ge Hf Ge Hf Hf", "substrate_atoms": 100, "positions_from_the_learned_potential_A": [[-5.01, -0.06, 6.76], [-7.01, -6.97, 6.88], [-7.01, -2.09, 8.11], [-5.0, -4.68, 8.25], [-5.0, -8.68, 8.97], [-7.0, -5.29, 9.58], [-7.0, -7.67, 9.71], [-5.0, -1.44, 10.44], [-5.0, -3.83, 10.47], [-7.0, -0.57, 11.24], [-7.0, -4.39, 11.78], [-5.0, -6.94, 11.9], [-5.0, -2.39, 13.38], [-7.01, -9.01, 13.47], [-7.01, -5.11, 14.04], [-5.0, -8.44, 14.75], [-5.0, -6.04, 14.78], [-7.01, -3.15, 15.62], [-7.01, -0.75, 15.65], [-5.0, -4.08, 16.36], [-5.0, -0.18, 16.93], [-7.01, -6.8, 17.03], [-7.01, -2.21, 18.54], [-5.0, -4.77, 18.63], [-5.0, -8.68, 19.2], [-7.01, -5.35, 19.91], [-7.01, -7.74, 19.94], [-5.0, -1.44, 20.78], [-5.0, -3.84, 20.81], [-7.01, -0.51, 21.52], [-7.01, -4.42, 22.09], [-5.0, -6.98, 22.19], [-5.0, -2.39, 23.7], [-7.01, -9.01, 23.79], [-7.01, -5.11, 24.36], [-5.0, -8.44, 25.07], [-5.0, -6.04, 25.1], [-7.01, -3.15, 25.94], [-7.01, -0.75, 25.97], [-5.0, -4.12, 26.62], [-4.99, -0.15, 27.2], [-7.02, -6.72, 27.38], [-6.85, -2.28, 28.75], [-4.94, -4.76, 28.84], [-4.98, -8.62, 29.49], [-5.86, -4.96, 30.89], [-6.96, -7.66, 30.26], [-3.9, -2.8, 32.36], [-2.59, -4.75, 32.34], [-6.87, -0.7, 31.68], [-1.0, -0.06, 6.76], [-11.01, -6.97, 6.88], [-3.0, -2.09, 8.11], [-9.0, -4.68, 8.25], [-9.0, -8.68, 8.97], [-3.0, -5.29, 9.58], [-11.01, -7.67, 9.71], [-1.0, -1.44, 10.44], [-9.01, -3.83, 10.47], [-3.0, -0.57, 11.24], [-3.0, -4.39, 11.78], [-9.01, -6.94, 11.9], [-9.01, -2.39, 13.38], [-11.01, -9.01, 13.47], [-3.0, -5.11, 14.04], [-9.01, -8.44, 14.75], [-9.01, -6.04, 14.78], [-3.0, -3.15, 15.62], [-3.0, -0.75, 15.65], [-9.01, -4.08, 16.36], [-1.0, -0.18, 16.93], [-3.0, -6.8, 17.03], [-3.0, -2.21, 18.54], [-9.01, -4.77, 18.63], [-9.01, -8.68, 19.2], [-3.0, -5.35, 19.91], [-11.01, -7.74, 19.94], [-1.0, -1.44, 20.78], [-9.01, -3.84, 20.81], [-3.0, -0.51, 21.52], [-3.0, -4.42, 22.09], [-9.01, -6.98, 22.19], [-9.01, -2.39, 23.7], [-11.01, -9.01, 23.79], [-3.0, -5.11, 24.36], [-9.01, -8.44, 25.07], [-9.01, -6.04, 25.1], [-3.0, -3.15, 25.94], [-3.0, -0.75, 25.97], [-9.02, -4.07, 26.66], [-0.99, -0.14, 27.27], [-2.97, -6.78, 27.47], [-3.08, -2.31, 28.89], [-9.0, -4.71, 28.93], [-8.86, -8.52, 31.28], [-9.58, -6.14, 30.66], [-11.0, -7.89, 30.51], [-0.89, -1.47, 30.75], [-8.27, -4.17, 31.25], [-6.27, -9.02, 31.94], [-8.04, -4.68, 44.36], [-6.47, -7.12, 44.44], [-4.35, -0.38, 43.88], [-1.62, -0.65, 44.17], [-2.4, -3.52, 43.89], [-3.89, -5.86, 43.6], [-9.39, -6.65, 42.9], [-7.47, -2.04, 43.06], [-4.83, -2.73, 42.57], [-6.29, -5.22, 42.38], [-4.36, -8.04, 42.07], [-7.2, -7.94, 41.92], [-2.39, -1.6, 41.67], [-8.8, -4.02, 41.57], [-3.35, -4.7, 40.93], [-5.35, -0.21, 40.98], [-7.92, -0.99, 40.41], [-6.33, -3.4, 40.27], [-8.34, -6.13, 39.87], [-5.44, -6.16, 39.9], [-6.31, -8.94, 39.52], [-3.89, -2.15, 39.39], [-1.33, -2.89, 38.8], [-3.35, -7.59, 38.88], [-8.79, -8.33, 38.29], [-6.36, -1.58, 38.14], [-4.33, -4.37, 37.8], [-7.23, -4.36, 37.82], [-6.36, -7.1, 37.42], [-0.77, -0.31, 37.27], [-3.34, -1.05, 36.63], [-9.36, -5.77, 36.8], [-3.89, -6.5, 36.07], [-10.3, -8.81, 36.05], [-8.37, -2.61, 35.82], [-5.51, -2.46, 35.66], [-6.32, -5.21, 35.33], [-7.95, -7.6, 35.13], [-5.4, -8.44, 34.58], [-3.4, -3.96, 34.81], [-8.81, -4.71, 34.08], [-10.35, -7.25, 33.33], [-4.37, -0.64, 33.62], [-7.24, -0.85, 33.93], [-6.34, -3.39, 33.07], [-4.77, -5.92, 33.09], [-7.36, -6.55, 32.49], [-1.47, -2.11, 33.01]], "relaxed_positions_A": [[-5.01, -0.06, 6.76], [-7.01, -6.97, 6.88], [-7.01, -2.09, 8.11], [-5.0, -4.68, 8.25], [-5.0, -8.68, 8.97], [-7.0, -5.29, 9.58], [-7.0, -7.67, 9.71], [-5.0, -1.44, 10.44], [-5.0, -3.83, 10.47], [-7.0, -0.57, 11.24], [-7.0, -4.39, 11.78], [-5.0, -6.94, 11.9], [-5.0, -2.39, 13.38], [-7.01, -9.01, 13.47], [-7.01, -5.11, 14.04], [-5.0, -8.44, 14.75], [-5.0, -6.04, 14.78], [-7.01, -3.15, 15.62], [-7.01, -0.75, 15.65], [-5.0, -4.08, 16.36], [-5.0, -0.18, 16.93], [-7.01, -6.8, 17.03], [-7.01, -2.21, 18.54], [-5.0, -4.77, 18.63], [-5.0, -8.68, 19.2], [-7.01, -5.35, 19.91], [-7.01, -7.74, 19.94], [-5.0, -1.44, 20.78], [-5.0, -3.84, 20.81], [-7.01, -0.51, 21.52], [-7.01, -4.42, 22.09], [-5.0, -6.98, 22.19], [-5.0, -2.39, 23.7], [-7.01, -9.01, 23.79], [-7.01, -5.11, 24.36], [-5.0, -8.44, 25.07], [-5.0, -6.04, 25.1], [-7.01, -3.15, 25.94], [-7.01, -0.75, 25.97], [-5.02, -4.14, 26.61], [-4.98, -0.18, 27.18], [-7.03, -6.75, 27.4], [-6.89, -2.21, 28.83], [-4.97, -4.72, 28.85], [-4.98, -8.6, 29.57], [-5.82, -5.24, 30.88], [-6.91, -7.58, 30.33], [-3.77, -2.97, 32.5], [-2.35, -4.93, 32.39], [-8.01, 0.81, 32.07], [-1.0, -0.06, 6.76], [-11.01, -6.97, 6.88], [-3.0, -2.09, 8.11], [-9.0, -4.68, 8.25], [-9.0, -8.68, 8.97], [-3.0, -5.29, 9.58], [-11.01, -7.67, 9.71], [-1.0, -1.44, 10.44], [-9.01, -3.83, 10.47], [-3.0, -0.57, 11.24], [-3.0, -4.39, 11.78], [-9.01, -6.94, 11.9], [-9.01, -2.39, 13.38], [-11.01, -9.01, 13.47], [-3.0, -5.11, 14.04], [-9.01, -8.44, 14.75], [-9.01, -6.04, 14.78], [-3.0, -3.15, 15.62], [-3.0, -0.75, 15.65], [-9.01, -4.08, 16.36], [-1.0, -0.18, 16.93], [-3.0, -6.8, 17.03], [-3.0, -2.21, 18.54], [-9.01, -4.77, 18.63], [-9.01, -8.68, 19.2], [-3.0, -5.35, 19.91], [-11.01, -7.74, 19.94], [-1.0, -1.44, 20.78], [-9.01, -3.84, 20.81], [-3.0, -0.51, 21.52], [-3.0, -4.42, 22.09], [-9.01, -6.98, 22.19], [-9.01, -2.39, 23.7], [-11.01, -9.01, 23.79], [-3.0, -5.11, 24.36], [-9.01, -8.44, 25.07], [-9.01, -6.04, 25.1], [-3.0, -3.15, 25.94], [-3.0, -0.75, 25.97], [-9.0, -4.09, 26.67], [-1.02, -0.16, 27.27], [-2.98, -6.76, 27.41], [-3.13, -2.32, 28.84], [-9.01, -4.72, 28.97], [-9.27, -8.54, 31.75], [-9.54, -6.32, 30.57], [-10.76, -8.22, 30.12], [-1.07, -1.45, 30.74], [-8.18, -4.31, 31.21], [-6.41, -9.12, 31.93], [-7.96, -4.81, 44.47], [-6.38, -7.26, 44.55], [-4.26, -0.51, 43.98], [-1.53, -0.78, 44.28], [-2.32, -3.65, 43.99], [-3.81, -5.99, 43.71], [-9.31, -6.78, 43.01], [-7.39, -2.17, 43.17], [-4.75, -2.86, 42.67], [-6.21, -5.36, 42.49], [-4.27, -8.18, 42.17], [-7.12, -8.07, 42.02], [-2.3, -1.73, 41.77], [-8.71, -4.15, 41.67], [-3.27, -4.83, 41.03], [-5.27, -0.34, 41.08], [-7.83, -1.13, 40.51], [-6.25, -3.53, 40.38], [-8.25, -6.27, 39.97], [-5.35, -6.29, 40.0], [-6.23, -9.07, 39.62], [-3.81, -2.28, 39.49], [-1.25, -3.02, 38.91], [-3.26, -7.73, 38.99], [-8.71, -8.47, 38.39], [-6.27, -1.71, 38.24], [-4.27, -4.49, 37.88], [-7.14, -4.47, 37.9], [-6.26, -7.22, 37.52], [-0.69, -0.43, 37.36], [-3.27, -1.21, 36.79], [-9.26, -5.88, 36.89], [-3.8, -6.66, 36.24], [-10.23, -9.02, 36.13], [-8.25, -2.68, 35.87], [-5.42, -2.62, 35.76], [-6.21, -5.38, 35.37], [-7.81, -7.79, 35.29], [-5.24, -8.57, 34.62], [-3.3, -4.12, 34.87], [-8.7, -4.8, 34.25], [-10.26, -7.19, 33.83], [-4.25, -0.81, 33.78], [-7.02, -0.88, 33.7], [-6.22, -3.53, 33.1], [-4.68, -6.04, 33.08], [-7.38, -6.66, 32.61], [-1.29, -2.25, 32.96]], "largest_force_eV_per_A": 0.031}, "notes_on_the_results": {"warnings": ["The Fermi level has reached r²SCAN's own valence band, whose carriers hold it back, so the barriers are less sure. The edges are read just behind the relaxed atoms.", "The joined cell has rearranged, moving an atom of Cu in BaCu₂S₂ by 3.1 Å, and another search could end elsewhere.", "The crystals have begun to react or mix, and the values include that. These atoms have lost at least half of their shortest bonds to their own crystal, and are bonded to the other: 1 S of BaCu₂S₂ (from Cu to Hf).", "Alone, the slab of BaCu₂S₂ has rearranged, moving an atom of Cu by 3.2 Å. Its bare levels are that slab's, and the work is measured against it."]}, "run_times": ["structure search with the learned potential PET-MAD and D3 (148 atoms): 717 s on 16 vCPUs (AMD EPYC).", "r²SCAN+rVV10 potentials and edges of a bulk crystal in our DFT code (20 atoms): 8 s on 16 vCPUs (AMD EPYC).", "HSE06 band edges of a bulk crystal in our DFT code (20 atoms): 9 s on 60 vCPUs (AMD EPYC).", "r²SCAN+rVV10 relaxation of a slab in our DFT code, 7 runs (48 to 148 atoms): 66 to 1,088 s each on 16 vCPUs (AMD EPYC).", "r²SCAN+rVV10 single point of a slab in our DFT code, 3 runs (148 atoms): 291 to 313 s each on 60 vCPUs (AMD EPYC, Intel Xeon).", "r²SCAN+rVV10 single point of a slab in our DFT code, 4 runs (48 to 100 atoms): 76 to 222 s each on 16 vCPUs (AMD EPYC, Intel Xeon)."]}